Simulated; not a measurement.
{"formula": "Ra3TiS5", "space_group": "I4/mcm", "property": "effective masses", "method": {"name": "r²SCAN+rVV10 without spin–orbit coupling or phonons, as the bare bands' conductivity masses, averaged over each edge's carriers at 300 K", "program": "The DFT code and BoltzTraP2 26.3.1", "known_error": "In our tests against HSE06 with spin–orbit coupling, r²SCAN's mean masses were 8% off for the electrons of 12 semiconductors and 13% off for the holes of nine, which were mostly too light."}, "notes": ["A carrier's mass is the harmonic mean over directions.", "The distance to the next band is the least at one k-point, among the states within 0.1 eV of the edge.", "Coordinates of k are in the reciprocal axes of the conventional cell.", "The remaining notes are on the crystal's structure and ground state.", "Nearly all the compounds of Ra from which the hull is built are copies of like elements' compounds, so a missing competing phase is likelier than usual.", "The gap in r²SCAN+rVV10 is typically 20 to 30% too narrow, by our tests."], "values": {"electron_mass_mₑ": 2.4, "electron_masses_by_direction_mₑ": {"in the ab plane": 1.9, "along c": 5.4}, "electron_density_of_states_mass_mₑ": 2.3, "effective_density_of_conduction_states_at_300_K_per_cm3": 9e+19, "conduction_bottom_at": "zone-boundary point k = (0, 0, 1)", "distance_to_the_next_conduction_band_eV": 0.2, "hole_mass_mₑ": 1.1, "hole_masses_by_direction_mₑ": {"in the ab plane": 1.2, "along c": 0.88}, "hole_density_of_states_mass_mₑ": 2.2, "effective_density_of_valence_states_at_300_K_per_cm3": 8.2e+19, "valence_top_at": "zone-boundary point k = (0, 0, 1)", "distance_to_the_next_valence_band_eV": 0.01}, "structure": {"cell": {"a": 8.66, "c": 14.039}, "sites": [["Ra", "4a", 0, 0, 0.25], ["Ra", "8h", 0.1625, 0.6625, 0], ["Ti", "4b", 0, 0.5, 0.25], ["S", "4c", 0, 0, 0], ["S", "16l", 0.1463, 0.6463, 0.3458]], "relaxed_in": "r²SCAN+rVV10", "starting_structure": "a guess, made by putting other elements into another crystal's structure, with its cell estimated from like compounds, by learned potentials and a fit to DFT's volumes"}, "ground_state": {"method": "r²SCAN+rVV10", "program": "dft", "energy_above_hull_meV_per_atom": 0, "magnetic_order": "none"}, "run_times": {"this_property": ["r²SCAN+rVV10 single point with band energies, 6 runs (18 atoms, 16 k-points): from 14 s (bands at 18 k-points) to 57 s (bands at 320 k-points) on 16 vCPUs (AMD EPYC), summing to 3.8 min.", "BoltzTraP2, band interpolation and Boltzmann transport (18 atoms, 8 bands, 476 irreducible k-points): 11 s on 4 vCPUs (AMD EPYC).", "Together these used 62 vCPU-minutes."]}}